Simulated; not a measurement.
{"material": "C2/c GdNbO₄(22-1) on P-1 Bi₄O₇(010)", "family": "junctions of semiconductors and insulators", "design": {"substrate": "Bi4O7", "film": "GdNbO4", "fit": 1}, "method": "One abrupt interface between two stoichiometric slabs in vacuum, at 0 K, with the film strained to the substrate. Indices are on the axes of each space group's standard setting. Each crystal was relaxed beforehand in r²SCAN+rVV10 in VASP. The learned potential PET-MAD ranked its faces and endings, and with D3 chose the arrangement, and but for magnetic metals and some other magnets set the film's thinning and inner displacements and each slab's far face, which DFT holds as they are. r²SCAN+rVV10 in our DFT code (PAW, 480 eV, dipole correction) relaxed up to 6 Å on each side of the interface, and the same atoms of each slab alone, for up to three pairs of endings. The values are those of the pair with the highest work of separation less the cost of its two cuts, which is the potential's less what the bare slabs gain in DFT. Band edges are those of the unstrained bulk crystals in HSE06, plus any spin–orbit shift from r²SCAN in VASP, lined up by the atoms' potentials in each slab's middle, and followed to the interface along any field there.", "check_against_measurements": {"summary": "The valence offsets were compared with published measurements on 103 pairs, whatever face was measured, and the conduction offsets on 40, many of them derived from measured gaps. They were 0.91 and 0.93 eV off (root mean square). Half of the valence offsets were within 0.38 eV, but 19 missed by over 1 eV, and the worst by 3.9 eV. Sorted afterwards, those with a face that is said to be made neutral by a partly filled plane, or with a warning of a field, did no better than predicting no change, and those with a gap of over 6 eV were about 1.2 eV off. The work and the dipole are unchecked. About a fifth of the library was added after this comparison: most of its magnets, ordered alloys and semimetals, every crystal of over 24 atoms, and those with Pr, Nd or a noble gas.", "properties": {"valence offset": {"bar": "missed, with a mean error in a change of 0.92 eV, against a bar of 0.35 and 1.76 for predicting no change", "least_change_taken_as_resolved": "0.95 eV"}, "conduction offset": {"bar": "missed, with a mean error in a change of 0.70 eV, against a bar of 0.35 and 1.42 for predicting no change", "least_change_taken_as_resolved": "0.95 eV"}}}, "known_limit": "Where our DFT code holds a lanthanide's 4f shell in the core, it uses pslibrary's PAW files with an added f projector. That projector was set by agreement with VASP, so a repeat in VASP isn't wholly independent.", "warnings": ["The 4f electrons of Gd are held in the core, as for a trivalent atom, by pslibrary's PAW files with an added f projector that was set by agreement with VASP.", "Nothing tests how far the two crystals would react in time, or whether this interface could be grown. Other faces, endings or oxygen contents can give very different values."], "caution": "Some of these results are doubtful; see the notes after them.", "substrate": {"formula": "Bi4O7", "space_group": "P-1", "lattice_lengths_A": [6.724, 6.945, 7.801], "face": "(010)", "cells_in_the_ending": 1, "outer_planes_before_relaxing": "Bi₂, O₂ at 1.0 Å, O₂ at 1.3 Å, O₃ at 2.9 Å (the cut goes through a plane of Bi₄, and leaves it partly filled, with Bi₂)", "on_the_relaxed_bare_face": "each element's outermost atom lies at a depth of 0.0 Å for Bi and 0.8 Å for O", "hse06_gap_eV": 2.09, "r2scan_rvv10_gap_without_spin_orbit_coupling_eV": 1.45, "spin_orbit_coupling_included": true, "bare_ionisation_energy_eV": 4.87, "bare_electron_affinity_eV": 2.78}, "film": {"formula": "GdNbO4", "space_group": "C2/c", "lattice_lengths_A": [7.089, 11.015, 5.095], "face": "(22-1)", "cells_in_the_ending": 1, "outer_planes_before_relaxing": "O, O₃ at 1.1 Å, Gd₂Nb₂ at 1.7 Å, O₃ at 2.3 Å", "on_the_relaxed_bare_face": "each element's outermost atom lies at a depth of 0.0 Å for O, 1.6 Å for Nb and 1.8 Å for Gd", "note": "The lattice lengths are the unstrained crystal's, and the bare levels the strained film's.", "hse06_gap_eV": 5.19, "r2scan_rvv10_gap_without_spin_orbit_coupling_eV": 4.12, "spin_orbit_coupling_included": true, "bare_ionisation_energy_eV": 7.92, "bare_electron_affinity_eV": 2.74}, "fit": "1 cell of GdNbO₄(22-1) on 1 of Bi₄O₇(010), with [1-10] along [100], in 52.4 Å² and 172 atoms; the film is strained by +2.8% and +2.0% in the plane and −1.8% along its normal", "values": {"valence_offset_eV": -1.35, "conduction_offset_eV": 1.75, "work_of_separation_J_per_m2": 1.22, "shortest_distance_across_A": 2.31, "interface_dipole_eV": 1.7, "alignment": "straddling (type I), with the lower conduction edge in Bi₄O₇ and the higher valence edge in Bi₄O₇"}, "standard_errors": {}, "definitions": {"valence_offset_eV": "The film's valence edge less the substrate's.", "conduction_offset_eV": "The film's conduction edge less the substrate's.", "work_of_separation_J_per_m2": "The energy to part the interface into two relaxed slabs, with the film still strained.", "shortest_distance_across_A": "The shortest distance between an atom of the substrate and one of the film.", "interface_dipole_eV": "How far joining raises the film's levels against the substrate's, from where a common vacuum level puts them."}, "search": ["the learned potential PET-MAD, with D3's dispersion, relaxed 32 placings of 2 pairs of endings, and has a work of separation of 1.19 J/m² for this one", "Bi₄O₇ ends, before relaxing and in one cell of its face, in Bi₂, O₂ at 1.0 Å, O₂ at 1.3 Å, O₃ at 2.9 Å (the cut goes through a plane of Bi₄, and leaves it partly filled, with Bi₂)", "GdNbO₄ ends, before relaxing and in one cell of its face, in O, O₃ at 1.1 Å, Gd₂Nb₂ at 1.7 Å, O₃ at 2.3 Å", "the potential has no spin, and was given Y in place of Gd"], "other_endings": ["in the same DFT with Bi₄O₇ ending in another arrangement of the same planes, which ranks 0.40 J/m² behind: valence offset −1.62 eV, conduction offset +1.48 eV, dipole +1.44 eV and work of separation 0.76 J/m², with a bare ionisation energy of 4.87 eV for Bi₄O₇ and O–Bi nearest across (its joined cell's furthest atom, of O, moved 1.87 Å; less sure, for a rearranged joined cell and the start of a reaction or of mixing)"], "bonding": "shortest distance across 2.31 Å (O–Bi, the film's atom first); contacts within 1.17 times their covalent radii and 0.7 Å of both atoms' shortest: O–Bi 3.8 per nm² at 2.31–2.36 Å, Gd–O 3.8 per nm² at 2.34–2.36 Å", "structure": {"cell_A": [[6.724, 0.0, 0.0], [-0.148, 7.8, 0.0], [0.0, 0.0, 61.44]], "symbols": "Bi Bi O O O O O O O Bi Bi Bi Bi O O O O O O O Bi Bi Bi Bi O O O O O O O Bi Bi Bi Bi O O O O O O O Bi Bi Bi Bi O O O O O O O Bi Bi Bi Bi O O O O O O O Bi Bi Bi Bi O O O O O O O Bi Bi Bi Bi O O O O O O O Bi Bi O O O O Nb Gd Gd Nb O O O O O O O O Nb Gd Gd Nb O O O O O O O O Nb Gd Gd Nb O O O O O O O O Nb Gd Gd Nb O O O O O O O O Nb Gd Gd Nb O O O O O O O O Nb Gd Gd Nb O O O O O O O O Nb Gd Gd Nb O O O O", "substrate_atoms": 88, "positions_from_the_learned_potential_A": [[3.3, 3.6, 6.95], [3.48, 7.55, 7.41], [1.49, 3.56, 7.73], [1.53, 7.55, 7.81], [4.01, 5.3, 8.01], [4.08, 1.95, 8.06], [3.84, 7.51, 9.53], [6.39, 1.36, 9.73], [6.33, 5.86, 9.79], [0.89, 3.57, 9.9], [4.42, 1.68, 10.22], [4.35, 5.53, 10.17], [0.99, 7.56, 9.97], [2.36, 5.21, 10.47], [2.41, 1.96, 10.53], [5.02, 3.61, 10.68], [4.62, 1.3, 12.26], [4.54, 5.96, 12.2], [0.73, 3.4, 12.3], [0.77, 0.0, 12.54], [1.92, 5.63, 13.24], [5.54, 3.61, 13.28], [1.9, 1.75, 13.43], [5.37, 7.53, 13.47], [-0.06, 5.36, 14.17], [6.68, 1.96, 14.38], [2.71, 7.23, 14.51], [2.71, 4.07, 14.52], [2.37, 1.75, 16.0], [4.98, 3.38, 16.11], [5.03, 0.18, 16.29], [6.13, 5.58, 16.53], [2.94, 3.7, 16.58], [2.87, 7.6, 16.58], [6.48, 1.82, 16.63], [0.86, 7.23, 16.87], [0.91, 4.03, 17.05], [3.52, 5.65, 17.16], [3.17, 3.34, 18.64], [3.17, 0.18, 18.66], [5.94, 5.45, 18.78], [5.95, 2.05, 19.0], [0.37, 7.68, 19.69], [3.99, 5.66, 19.73], [0.35, 3.8, 19.89], [3.97, 1.78, 19.92], [5.12, 7.41, 20.62], [5.13, 4.0, 20.84], [1.32, 1.47, 20.96], [1.17, 6.12, 20.97], [0.82, 3.8, 22.45], [3.43, 5.43, 22.56], [3.48, 2.23, 22.74], [4.58, 7.63, 22.99], [1.4, 5.75, 23.04], [1.47, 1.85, 23.04], [4.94, 3.87, 23.08], [6.19, 1.48, 23.33], [6.09, 6.07, 23.51], [1.98, 7.7, 23.62], [1.63, 5.38, 25.1], [1.63, 2.23, 25.11], [4.39, 7.5, 25.23], [4.4, 4.1, 25.45], [5.7, 1.92, 26.15], [2.45, 7.71, 26.19], [5.53, 5.85, 26.34], [2.43, 3.83, 26.38], [3.71, 1.68, 27.06], [3.66, 6.07, 27.42], [6.42, 3.56, 27.41], [6.57, 0.33, 27.34], [5.99, 5.86, 28.98], [1.96, 7.52, 28.93], [2.02, 4.36, 28.88], [3.41, 1.97, 29.76], [0.09, 0.01, 29.38], [0.06, 3.95, 29.41], [3.39, 5.99, 29.54], [4.88, 3.6, 30.11], [4.8, 0.3, 29.84], [0.67, 1.98, 29.88], [0.3, 7.48, 31.43], [0.75, 4.41, 31.38], [2.84, 1.75, 31.86], [0.55, 6.21, 34.06], [0.83, 1.82, 32.25], [6.12, 5.59, 32.45], [0.85, 0.9, 54.49], [5.9, 3.42, 53.46], [3.6, 1.27, 53.41], [3.27, 4.7, 53.22], [4.21, 3.02, 52.89], [0.98, 4.73, 52.64], [4.13, 6.98, 52.65], [1.15, 0.95, 52.8], [1.83, 6.98, 52.4], [1.68, 2.75, 52.12], [6.12, 0.52, 52.11], [5.69, 5.41, 51.61], [4.34, 2.71, 51.06], [3.79, 7.33, 50.56], [1.49, 5.13, 50.51], [1.39, 0.88, 50.2], [2.02, 6.96, 50.03], [5.7, 1.12, 49.92], [2.38, 3.0, 49.86], [5.81, 5.01, 49.77], [6.62, 3.27, 49.49], [6.4, 6.77, 49.24], [4.07, 4.71, 49.2], [3.75, 1.51, 48.66], [2.25, 6.66, 48.23], [1.93, 3.49, 47.67], [6.33, 1.39, 47.64], [6.1, 4.9, 47.41], [0.18, 3.16, 47.13], [3.63, 5.12, 46.99], [0.33, 7.06, 46.98], [3.93, 1.22, 46.83], [4.59, 7.28, 46.56], [4.51, 3.0, 46.33], [2.18, 0.89, 46.3], [1.71, 5.52, 45.73], [0.36, 2.87, 45.31], [-0.11, 7.5, 44.75], [4.28, 5.4, 44.72], [4.2, 1.11, 44.48], [4.86, 7.17, 44.21], [1.74, 1.33, 44.07], [5.16, 3.28, 44.05], [1.88, 5.23, 43.91], [2.69, 3.5, 43.64], [2.47, 7.01, 43.4], [0.14, 4.91, 43.37], [6.54, 1.74, 42.81], [5.04, 6.89, 42.38], [4.71, 3.72, 41.82], [2.39, 1.61, 41.79], [2.16, 5.12, 41.56], [2.97, 3.39, 41.28], [6.42, 5.34, 41.14], [3.11, 7.29, 41.13], [-0.01, 1.45, 40.99], [0.65, 7.51, 40.71], [0.57, 3.22, 40.48], [4.96, 1.12, 40.45], [4.49, 5.75, 39.88], [3.14, 3.1, 39.46], [2.69, 7.72, 38.94], [0.39, 5.61, 38.92], [0.27, 1.34, 38.65], [0.94, 7.39, 38.41], [4.53, 1.57, 38.25], [1.22, 3.5, 38.21], [4.63, 5.45, 38.06], [5.44, 3.73, 37.84], [5.27, 7.24, 37.61], [2.88, 5.12, 37.51], [2.62, 1.9, 37.03], [1.11, 7.09, 36.59], [0.72, 4.02, 36.04], [5.25, 1.83, 35.98], [4.89, 5.4, 35.74], [5.69, 3.65, 35.45], [2.38, 5.56, 35.32], [5.91, 7.52, 35.44], [2.87, 1.62, 35.21], [3.57, 7.71, 34.89], [3.37, 3.39, 34.75], [1.15, 1.29, 34.55], [6.0, 3.63, 33.67]], "relaxed_positions_A": [[3.3, 3.6, 6.95], [3.48, 7.55, 7.41], [1.49, 3.56, 7.73], [1.53, 7.55, 7.81], [4.01, 5.3, 8.01], [4.08, 1.95, 8.06], [3.84, 7.51, 9.53], [6.39, 1.36, 9.73], [6.33, 5.86, 9.79], [0.89, 3.57, 9.9], [4.42, 1.68, 10.22], [4.35, 5.53, 10.17], [0.99, 7.56, 9.97], [2.36, 5.21, 10.47], [2.41, 1.96, 10.53], [5.02, 3.61, 10.68], [4.62, 1.3, 12.26], [4.54, 5.96, 12.2], [0.73, 3.4, 12.3], [0.77, 0.0, 12.54], [1.92, 5.63, 13.24], [5.54, 3.61, 13.28], [1.9, 1.75, 13.43], [5.37, 7.53, 13.47], [-0.06, 5.36, 14.17], [6.68, 1.96, 14.38], [2.71, 7.23, 14.51], [2.71, 4.07, 14.52], [2.37, 1.75, 16.0], [4.98, 3.38, 16.11], [5.03, 0.18, 16.29], [6.13, 5.58, 16.53], [2.94, 3.7, 16.58], [2.87, 7.6, 16.58], [6.48, 1.82, 16.63], [0.86, 7.23, 16.87], [0.91, 4.03, 17.05], [3.52, 5.65, 17.16], [3.17, 3.34, 18.64], [3.17, 0.18, 18.66], [5.94, 5.45, 18.78], [5.95, 2.05, 19.0], [0.37, 7.68, 19.69], [3.99, 5.66, 19.73], [0.35, 3.8, 19.89], [3.97, 1.78, 19.92], [5.12, 7.41, 20.62], [5.13, 4.0, 20.84], [1.32, 1.47, 20.96], [1.17, 6.12, 20.97], [0.82, 3.8, 22.45], [3.43, 5.43, 22.56], [3.48, 2.23, 22.74], [4.58, 7.63, 22.99], [1.4, 5.75, 23.04], [1.47, 1.85, 23.04], [4.94, 3.87, 23.08], [6.19, 1.48, 23.33], [6.09, 6.07, 23.51], [1.98, 7.7, 23.62], [1.63, 5.38, 25.1], [1.63, 2.23, 25.11], [4.39, 7.5, 25.23], [4.4, 4.1, 25.45], [5.7, 1.92, 26.15], [2.45, 7.71, 26.19], [5.53, 5.85, 26.34], [2.43, 3.83, 26.38], [3.72, 1.67, 27.05], [3.67, 6.07, 27.42], [6.42, 3.54, 27.42], [6.56, 0.33, 27.34], [5.98, 5.85, 28.98], [1.95, 7.51, 28.9], [2.02, 4.35, 28.91], [3.42, 1.99, 29.79], [0.08, 0.0, 29.37], [0.06, 3.94, 29.42], [3.37, 6.0, 29.53], [4.88, 3.6, 30.14], [4.8, 0.32, 29.86], [0.66, 1.97, 29.87], [0.36, 7.45, 31.41], [0.76, 4.4, 31.38], [2.82, 1.77, 31.88], [0.56, 6.22, 34.03], [0.81, 1.8, 32.24], [6.14, 5.6, 32.43], [0.85, 0.9, 54.53], [5.89, 3.41, 53.5], [3.6, 1.27, 53.45], [3.27, 4.7, 53.26], [4.2, 3.01, 52.93], [0.98, 4.72, 52.68], [4.13, 6.97, 52.69], [1.14, 0.94, 52.83], [1.83, 6.97, 52.44], [1.68, 2.74, 52.16], [6.12, 0.51, 52.15], [5.69, 5.41, 51.65], [4.34, 2.7, 51.1], [3.79, 7.32, 50.6], [1.49, 5.12, 50.55], [1.39, 0.87, 50.24], [2.02, 6.95, 50.06], [5.7, 1.11, 49.96], [2.38, 2.99, 49.9], [5.81, 5.0, 49.81], [6.62, 3.27, 49.53], [6.4, 6.77, 49.28], [4.07, 4.7, 49.24], [3.75, 1.5, 48.7], [2.25, 6.65, 48.27], [1.93, 3.48, 47.71], [6.33, 1.38, 47.68], [6.1, 4.89, 47.45], [0.18, 3.15, 47.17], [3.63, 5.11, 47.03], [0.33, 7.06, 47.02], [3.93, 1.21, 46.87], [4.59, 7.28, 46.6], [4.51, 2.99, 46.37], [2.18, 0.89, 46.33], [1.71, 5.52, 45.77], [0.36, 2.87, 45.35], [-0.11, 7.49, 44.79], [4.28, 5.39, 44.76], [4.2, 1.1, 44.52], [4.86, 7.17, 44.25], [1.73, 1.32, 44.11], [5.16, 3.27, 44.09], [1.88, 5.23, 43.95], [2.69, 3.49, 43.68], [2.46, 7.0, 43.44], [0.14, 4.9, 43.41], [6.54, 1.73, 42.85], [5.04, 6.88, 42.42], [4.71, 3.71, 41.86], [2.39, 1.61, 41.83], [2.16, 5.12, 41.6], [2.97, 3.38, 41.32], [6.42, 5.34, 41.18], [3.11, 7.28, 41.17], [-0.01, 1.44, 41.02], [0.65, 7.5, 40.75], [0.57, 3.22, 40.52], [4.96, 1.11, 40.49], [4.49, 5.74, 39.92], [3.14, 3.09, 39.5], [2.69, 7.72, 38.94], [0.38, 5.62, 38.92], [0.27, 1.34, 38.68], [0.93, 7.4, 38.43], [4.53, 1.57, 38.28], [1.21, 3.5, 38.22], [4.63, 5.46, 38.1], [5.44, 3.74, 37.87], [5.29, 7.24, 37.63], [2.89, 5.14, 37.54], [2.6, 1.91, 37.03], [1.12, 7.12, 36.59], [0.72, 4.03, 36.03], [5.24, 1.85, 35.97], [4.89, 5.41, 35.75], [5.69, 3.67, 35.44], [2.4, 5.58, 35.32], [5.91, 7.54, 35.42], [2.87, 1.64, 35.22], [3.56, 7.74, 34.89], [3.39, 3.4, 34.76], [1.16, 1.33, 34.53], [6.0, 3.64, 33.66]], "largest_force_eV_per_A": 0.022}, "notes_on_the_results": {"warnings": ["Bi₄O₇'s bare levels, and so the dipole, are those of its partly filled plane, and may be far from a real surface's. So may the line-up, where the crystals hardly bond.", "The joined cell has rearranged, moving an atom of O in Bi₄O₇ by 3.1 Å, and another search could end elsewhere.", "The crystals have begun to react or mix, and the values include that. These atoms have lost at least half of their shortest bonds to their own crystal, and are bonded to the other: 1 O of Bi₄O₇ (from Bi to Gd)."]}, "run_times": ["structure search with the learned potential PET-MAD and D3 (172 atoms): 759 s on 16 vCPUs (AMD EPYC).", "r²SCAN+rVV10 potentials and edges of a bulk crystal in our DFT code (22 atoms): 9 s on 16 vCPUs (AMD EPYC).", "HSE06 band edges of a bulk crystal in our DFT code (22 atoms): 31 s on 60 vCPUs (AMD EPYC).", "r²SCAN+rVV10 potentials and edges of a bulk crystal in our DFT code (12 atoms): 18 s on 16 vCPUs (AMD EPYC).", "HSE06 band edges of a bulk crystal in our DFT code (12 atoms): 48 s on 16 vCPUs (AMD EPYC).", "r²SCAN+rVV10 relaxation of a slab in our DFT code, 3 runs (84 to 172 atoms): 287 to 3,395 s each on 16 vCPUs (Intel Xeon).", "r²SCAN+rVV10 single point of a slab in our DFT code, 3 runs (84 to 172 atoms): 236 to 4,145 s each on 16 vCPUs (Intel Xeon).", "r²SCAN+rVV10 relaxation of a slab in our DFT code, 2 runs (88 atoms): 87 to 248 s each on 16 vCPUs (Intel Xeon).", "r²SCAN+rVV10 single point of a slab in our DFT code, 2 runs (88 atoms): 87 to 118 s each on 16 vCPUs (Intel Xeon)."]}